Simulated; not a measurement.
{"formula": "Ti3In5", "space_group": "Pmmm", "property": "magnetic ground state among collinear orders", "method": {"name": "r²SCAN", "program": "dft", "known_error": "On metals with no moment on V to Ni or in an f shell in our tests, it told rightly whether a magnet has a net moment or is an antiferromagnet in 4 of 7, gave moments to 7 of 18 that have no magnetic order, and made weak magnets' moments several times too large. Its competing phases and elements may have used any of our builds. Put on one zero, their energies agreed within 0.13 meV per atom in nine of ten, but about one magnetic run in fifty ended in another state."}, "notes": ["The moments are spins alone, and a site's is that within a sphere whose radius is about 0.4 of its atom's shortest bond.", "A label such as Ti1 counts that element's sites, in the structure's order."], "caution": "Some of these results are doubtful; see the notes after them.", "values": {"magnetic_order": "antiferromagnetic", "kind_of_order_is_decided_in_this_method": true, "net_moment_μB_per_formula_unit": 0.0, "site_moments_μB": {"Ti1": [0.98, -0.98], "Ti2": [0.66, -0.66]}, "list_of_orders": [{"order": "the ground state's order (spins opposed in all of the Ti1–Ti2 pairs at 3.07 Å, 1/3 of the Ti2–Ti2 pairs at 4.22 Å and none of the Ti1–Ti1 pairs at 4.22 Å)", "energy_meV_per_magnetic_atom": -13.6}, {"order": "spins opposed in all of the Ti1–Ti2 pairs at 3.07 Å, none of the Ti2–Ti2 pairs at 4.22 Å and none of the Ti1–Ti1 pairs at 4.22 Å (0.5 to 0.8 μB on Ti)", "energy_meV_per_magnetic_atom": -8.4}, {"order": "spins opposed in all of the Ti1–Ti1 pairs at 4.22 Å (0.4 μB on only 1/3 of the Ti)", "energy_meV_per_magnetic_atom": -0.5}, {"order": "no moments", "energy_meV_per_magnetic_atom": 0}]}, "structure": {"cell": {"a": 4.224, "b": 4.36, "c": 8.72}, "sites": [["Ti", "1a", 0, 0, 0], ["Ti", "2s", 0.5, 0, 0.2576], ["In", "1c", 0, 0, 0.5], ["In", "1f", 0.5, 0.5, 0], ["In", "1h", 0.5, 0.5, 0.5], ["In", "2r", 0, 0.5, 0.234]], "relaxed_in": "r²SCAN", "starting_structure": "a guess, made by putting other elements into another crystal's structure, and relaxing or resizing it with learned potentials"}, "ground_state": {"method": "r²SCAN", "program": "dft", "energy_above_hull_meV_per_atom": 68}, "notes_on_the_results": {"notes": ["By their coarse meshes of k-points, the list's energies can be several meV off.", "Spins are opposed in all of the Ti1–Ti2 pairs at 3.08 Å and in none of the Ti1–Ti1 pairs at 4.22 Å. The spins form alternating (011) layers, 1.0 to 1.9 Å apart. Only some starts reach its moments, and DFT often gives such a metal moments that the real one lacks, so this one's may not be real.", "This is the lowest state found from 11 collinear starts. The list's distances and energies, per Ti, are from rougher runs with fewer k-points, on the structure relaxed from parallel spins. With the two compared states relaxed and with the full k-points, this state lies 17.9 meV per Ti below the state without moments."]}}